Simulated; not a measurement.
{"film": "amorphous InGaZnO₄", "defect": "an added N₂ molecule", "series": "N₂ molecules in amorphous InGaZnO₄, from site to site", "method": "Plane-wave PAW DFT in our DFT code, at the one k-point (¼, ¼, ¼) and at the film's own fixed lattice. r²SCAN found the structures, with the middle of a smooth cutoff at 330 eV in the searches and then at 540 eV. HSE06, DD-PBE0 and HISS are single points at those structures, at 510 eV. DD-PBE0 has 1/ε∞ = 0.276 of exact exchange, by the film's calculated ε∞, and HISS is a double range-separated hybrid. An even number of electrons was relaxed without spin, and then tested for a lower magnetic state in r²SCAN, but not in the hybrids. \"HSE06, relaxed\" is no single point, but has each structure converged again in HSE06. At each charge DFT relaxed starting structures about the site. Where a first round of those gave a form of the wanted sort, with an even number of electrons, a learned potential proposed more. The lowest form of that sort was taken, which needn't be the lowest in the cell. Where hops were searched, it then settled, step by step, into any lower minimum that it reaches with its charge kept, either over less than 0.2 eV or, if that minimum is no hop away, by a way no higher than its lowest hop. The film wasn't annealed about it. Only whole, neutral N₂ was searched. The first starts lay within about 3.5 Å of the chosen O, and were followed wherever they relaxed to. No dispersion correction was added, which would lower a molecule's energy in the film. Its turning and rattling are treated as harmonic vibrations, which is crude in a wide void. A formation energy counts from the free molecule at rest. The edges are from a 2×2×2 mesh through Γ. Electrons that spread over more than a quarter of the atoms are the band's, and give no value. Atoms' charges and spins, lengths and harmonic wavenumbers are r²SCAN's, the last with all but the defect's own atoms held. A free energy adds the ideal gases, those atoms' modes and an O₂'s spin states, less the chosen O's three modes for each O of the film that those atoms include or replace, and no other change in the film's vibrations or edges. To see whether the glass itself had relaxed, each of r²SCAN's forms was undone and relaxed, which can miss a gain. A form one hop away wasn't, and may include one. It's the end of a hop that was recorded, and others may end lower. In, Ga and Zn count as bonded to O, F or N within 2.65, 2.35 and 2.5 Å, and to Cl within 0.35 more. Two anions are bonded within 2.1 Å, or 2.3 with Cl. A metal's count of O leaves out an added O₂. Its bond to O is broken or made if it passes that length by 0.15 Å on both sides. Coordinates are in Å from the middle of the defect's anions, or from the O that has most of a lone hole, as are a form's distances to the chosen site and to other forms. The film's change leaves out any atom that is added or taken out, with its bonds.", "film's_making": "The film is modelled by 8 cubic, periodic and stoichiometric cells of 168 atoms, with no surface and no hydrogen of their own. A learned potential cooled each from a melt, at 10 K/ps from 1,900 to 700 K, at no pressure. r²SCAN relaxed the cells to zero pressure, though a cube keeps a shear stress of about 1 GPa, and aged them: it put a vacancy (neutral, and +2) or a proton at each O, or a hydride beside each metal atom, relaxed, undid that and relaxed again, and kept any form that was over 0.04 eV lower with no O–O or metal–metal bond. A wider search can still find lower ones. A sputtered or ALD film isn't made so, and its structure may differ.", "known_errors": "At 30 sites of ten such defects in three compositions, r²SCAN's search was repeated with up to twice the starts and other random shakes. Of their 55 forms, 51 kept their energy within 0.05 eV. The other four differed by 0.3 to 0.5 eV (20 to 35% of r²SCAN's mean gap), two each way, so a search can miss a lower form. In cells four times as large, relaxed again in r²SCAN at the lower cutoff and with no new search, 55 formation energies moved by 0.13 eV, and 39 levels by 0.12 (root mean squares; both about 9% of that gap). Those of charged added O, of two holes and of two trapped electrons moved by up to 0.5. At the same structures, 16 r²SCAN levels differed in VASP by 0.04 eV, and 47 formation energies by 0.08 (root mean squares; 3 and 6% of that gap).", "lab_check": "No energy or level of this defect in an amorphous film was compared with a measurement, so those and their trends with composition are unchecked.", "cell": {"atoms": "In24 Ga24 Zn24 O96", "side_Å": 12.92, "film's_density_g/cm³": 5.84}, "site": "cell 3, site 118, an O that was chosen beside its cell's widest void, though its defect then led to a lower form of the cell", "cell's_gap_eV": {"r²SCAN": 1.37, "HSE06": 2.54, "DD-PBE0": 3.5, "HISS": 3.44, "HSE06, relaxed": 2.61}, "charges": [{"charge": "0", "starting_structures": "27", "it_is": "an N₂ molecule", "bonds": ["N–N at 1.094 Å"], "its_anions": [{"atom": "N", "its_metals_(and_how_many_O_each_has)": "none", "Bader_charge_e": -0.02}, {"atom": "N", "its_metals_(and_how_many_O_each_has)": "none", "Bader_charge_e": -0.05}], "from_the_chosen_site_Å": 3.77, "film's_change": {"furthest_move": "O by 0.38 Å"}, "atoms_within_3.5_Å_xyz": "N -0.03 -0.47 -0.27; N 0.03 0.47 0.27; O 1.71 0.15 -2.19; O -2.61 1.00 0.00; O 0.79 -0.34 2.81; O 2.67 1.32 0.35; Ga 0.10 -1.96 2.37; Ga -2.75 -0.12 1.41; O 0.72 -2.90 0.97; Zn 0.06 0.04 -3.15; In 1.31 2.83 0.88; O -1.73 -1.49 2.44; O -0.76 1.77 -2.75; O -1.50 -1.09 -2.84; Ga 2.68 1.52 -1.50; In -3.13 -0.15 -1.56", "its_own_atoms'_wavenumbers_cm⁻¹": [2387, 231, 202, 172, 148, 107], "formation_energy_eV": {"r²SCAN": 0.48, "HSE06": 0.81, "DD-PBE0": 0.78, "HISS": 0.66, "HSE06, relaxed": 0.81}, "to_add_for_a_free_energy_eV": {"against": "1 bar of N₂", "100 °C": 0.58}}], "notes": ["Adding this defect and undoing it lowered the cell by 0.24 eV in r²SCAN, so the search began again from the lower cell, in which the chosen O may have moved, and all values are counted from that."], "note_on_the_runs": "A run of rough relaxations has up to four, with the time of all and the steps of the longest.", "run_times": ["rough r²SCAN relaxations of a search, in our DFT code, 19 runs (168 to 170 atoms): 67 to 4,246 s each on 4 vCPUs (AMD EPYC, Intel Xeon).", "relaxations with a learned potential, and not DFT, 2 runs (170 atoms): 4 to 5 s each on one shared H100.", "r²SCAN relaxation and single point, in our DFT code, 5 runs (168 to 170 atoms): 181 to 502 s each on 8 vCPUs (AMD EPYC, Intel Xeon).", "single points in HSE06, DD-PBE0, HISS, with the search for lower states, in our DFT code, 3 runs (168 to 170 atoms): 43 to 58 s each on one H100.", "HSE06 relaxation and single point, in our DFT code, 3 runs (168 to 170 atoms): 23 to 26 s each on one H100.", "r²SCAN force constants by finite differences, in our DFT code, 4 runs (168 to 170 atoms): 254 to 608 s each on 8 vCPUs (AMD EPYC, Intel Xeon).", "the molecule N₂ in each method, with its modes, in our DFT code (2 atoms): 578 s on 8 vCPUs (Intel Xeon).", "single points in r²SCAN, HSE06, DD-PBE0, HISS, with the search for lower states, in our DFT code (168 atoms): 125 s on one H100.", "single points in HSE06, with the search for lower states, in our DFT code (168 atoms): 37 s on one H100."]}